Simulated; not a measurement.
{"formula": "Sc2TeSe", "space_group": "P6_3/mmc", "property": "orbital make-up of the electronic states", "method": {"name": "r²SCAN, with Löwdin's projections of the states", "program": "our DFT code", "known_error": "In our tests on 61 crystals, our DFT code and VASP agreed within 0.05 eV on a centre and 1 point on a share nine times in ten, but another choice of orbitals often changes a share by 10 to 60% of itself, and typically moves a centre by 0.1 eV, or by 0.3 for an early metal's d and 0.7 for a metal's p."}, "notes": ["Our DFT code projects the states on free atoms' orbitals, made orthogonal by Löwdin's method, and our own script averages over energy, so counts and shares are approximate.", "A shell's centre is the mean energy of the middle 80% of its filled states, over all its element's atoms, and its marks are the means around their 10% and 90% points. Its count includes its share of the bonds, so a formally empty shell has one too.", "Energies are from the Fermi level, and states are counted down to −17 eV. A shell may have gaps between its marks, so its centre is a mean and needn't be a level. Weight in a distant band can pull a mark far out, and the centre too.", "Densities of states are of both spins, and are converged to about 5%, except beside narrow peaks and in dips. Those at the Fermi level are averaged over about 0.1 eV, so beside a steep edge they take in its tail.", "The rest of the states lies in shells that aren't named, such as most elements' outer s, or in no orbital, as between the atoms. Most metals' empty p shells aren't projected on, so their neighbours' counts and shares take in part of that weight.", "The d shell of Sc is wide enough to take in part of the neighbours' states, so its weight in the filled states and at the Fermi level can be too high.", "These states are calculated without spin–orbit coupling, which would split Se 4p and Te 5p."], "caution": "The crystal's structure or ground state is in some doubt; see the notes after the results.", "structure": {"cell": {"a": 3.958, "c": 13.312}, "sites": [["Sc", "4f", "1/3", "2/3", 0.6075], ["Te", "2c", "1/3", "2/3", 0.25], ["Se", "2a", 0, 0, 0]], "relaxed_in": "r²SCAN", "starting_structure": "a guess, made by putting other elements into another crystal's structure, and relaxing or resizing it with learned potentials"}, "values": {"filled_shells": {"Sc 3d": {"electrons_per_atom": 2.0, "centre_eV": -2.88, "lower_mark_eV": -8.1, "upper_mark_eV": -0.3}, "Te 5s": {"electrons_per_atom": 1.7, "centre_eV": -12.6, "lower_mark_eV": -13.1, "upper_mark_eV": -11.7}, "Te 5p": {"electrons_per_atom": 4.7, "centre_eV": -4.2, "lower_mark_eV": -6.0, "upper_mark_eV": -2.8}, "Se 4p": {"electrons_per_atom": 4.7, "centre_eV": -5.46, "lower_mark_eV": -6.6, "upper_mark_eV": -4.3}}, "states_at_the_fermi_level_per_eV_per_atom": 0.37, "mean_states_per_eV_per_atom_in_ranges_from_the_fermi_level": {"−1.5 to 0 eV": 0.33, "−0.3 to 0 eV": 0.32, "0 to 0.3 eV": 0.51, "0 to 1.5 eV": 1.13}, "shares_at_the_fermi_level_percent": {"Sc 3d": 90, "Te 5p": 2, "Se 4p": 1, "the rest": 6}, "states_at_the_fermi_level_per_eV_per_atom_of_its_element": {"Sc 3d": 0.67, "Te 5s": 0.003, "Te 5p": 0.032, "Se 4p": 0.018}}, "ground_state": {"method": "r²SCAN", "program": "our DFT code", "energy_above_hull_meV_per_atom": 0, "magnetic_order": "none"}, "notes_on_the_results": {"notes": ["Within 1.5 eV of the Fermi level the density of states, per eV and atom and averaged over about 0.1 eV, is highest (2.41) at the upper end of that range. Within 1.5 eV of the Fermi level it is lowest (0.040) at the lower end of that range.", "The remaining notes are on the crystal's structure and ground state.", "Learned potentials relaxed some other structures of this formula and put them higher, and DFT didn't calculate them, so one may still be lower."]}, "run_times": {"this_property": ["Our DFT code, r²SCAN single point with density of states (8 atoms, 300 k-points, 1,805-point k-mesh for the density of states): 30 s on 4 vCPUs (AMD EPYC)."]}}